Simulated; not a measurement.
{"material": "Fm-3m Ir(110) on Pnma InSbS₃(001)", "family": "metals on semiconductors and insulators", "design": {"substrate": "InSbS3", "film": "Ir", "fit": 1}, "method": "One abrupt interface between two stoichiometric slabs in vacuum, at 0 K, with the film strained to the substrate. Indices are on the axes of each space group's standard setting. Each crystal was relaxed beforehand in r²SCAN+rVV10 in VASP. The learned potential PET-MAD ranked its faces and endings, and with D3 chose the arrangement, and but for magnetic metals and some other magnets set the film's thinning and inner displacements and each slab's far face, which DFT holds as they are. r²SCAN+rVV10 in our DFT code (PAW, 480 eV, dipole correction) relaxed up to 6 Å on each side of the interface, and the same atoms of each slab alone, for up to three pairs of endings. The values are those of the pair with the highest work of separation less the cost of its two cuts, which is the potential's less what the bare slabs gain in DFT. Band edges are those of the unstrained bulk crystals in HSE06, plus any spin–orbit shift from r²SCAN in VASP, lined up by the atoms' potentials in each slab's middle, and followed to the interface along any field there.", "check_against_measurements": {"summary": "The barriers were compared with published measurements on 249 pairs, whatever face was measured and with a pair's two barriers related by its measured gap, and were 0.45 eV off for electrons and 0.53 for holes (root mean square), with the largest misses on wide gaps. Their differences between two substrates under one metal beat predicting none, though for electrons only narrowly without the gaps of over 5 eV, but those between two metals on one substrate didn't: they were 0.44 eV off against 0.38, though 70% of those measured at 0.2 eV or more had the right sign. The works were compared with those of 62 pairs, mostly from liquid drops on ceramics or glass and then raised by 28% (the median by which the solid metals' calculated surface energies exceed their liquids' measured surface tensions), and were 0.76 J/m² too high on average, most of all on nitrides, SiC and diamond, and their differences were worse than predicting none (1.04 against 0.54 J/m²). The dipole is unchecked. Where two metals' barriers were calculated to differ by 0.65 eV or more, the measured difference was typically a third of that, so a ranking of metals is the calculation's, and may not hold in real contacts. The 25 electron barriers that were calculated at 0.6 eV or less, with 1.5 eV or more for holes, were 0.5 eV too low on average. About a fifth of the library was added after this comparison: most of its magnets, ordered alloys and semimetals, every crystal of over 24 atoms, and those with Pr, Nd or a noble gas. Eleven electron barriers with those metals, seven of them Cr's, were then 0.77 eV off, or 0.43 without Cr on BN, which was 2.2 eV too low. Three more were stopped unfinished.", "properties": {"electron barrier": {"bar": "missed, with an error in a change of substrate of 0.63 eV, against a bar of 0.40 and 1.31 for predicting no change", "least_change_taken_as_resolved": "0.65 eV"}, "hole barrier": {"bar": "missed, with an error in a change of substrate of 0.80 eV, against a bar of 0.40 and 1.71 for predicting no change", "least_change_taken_as_resolved": "0.8 eV"}}, "failed": {"a barrier's change between two metals on one substrate": "an error of 0.44 eV, against a bar of 0.40 and 0.38 for predicting no change", "work of separation": "an error in a change of 1.04 J/m², against a bar of 0.45 and 0.54 for predicting no change"}}, "known_limit": "Against measurements of liquid metals on crystals with a gap, this method's works of separation did worse than predicting no change. They are those of ideal, clean faces, and can be many times the measured ones, above all on diamond, SiC and nitrides.", "warnings": ["Nothing tests how far the two crystals would react in time, or whether this interface could be grown. Other faces, endings or oxygen contents can give very different values."], "caution": "Some of these results are doubtful; see the notes after them.", "substrate": {"formula": "InSbS3", "space_group": "Pnma", "lattice_lengths_A": [9.315, 3.827, 13.332], "face": "(001)", "cells_in_the_ending": 1, "outer_planes_before_relaxing": "S, Sb at 0.8 Å, S at 1.2 Å, In at 2.2 Å", "on_the_relaxed_bare_face": "each element's outermost atom lies at a depth of 0.0 Å for S, 0.9 Å for Sb and 2.0 Å for In", "hse06_gap_eV": 2.15, "r2scan_rvv10_gap_without_spin_orbit_coupling_eV": 1.7, "spin_orbit_coupling_included": true, "bare_ionisation_energy_eV": 6.54, "bare_electron_affinity_eV": 4.39}, "film": {"formula": "Ir", "space_group": "Fm-3m", "lattice_lengths_A": [3.833, 3.833, 3.833], "face": "(110)", "cells_in_the_ending": 1, "outer_planes_before_relaxing": "Ir, Ir at 1.4 Å, Ir at 2.7 Å", "note": "The lattice lengths are the unstrained crystal's, and the bare levels the strained film's.", "bare_work_function_eV": 5.16}, "fit": "7 cells of Ir(110) on 2 of InSbS₃(001), with [001] along [010], in 71.3 Å² and 123 atoms; the film is strained by −0.1% and −1.8% in the plane and +0.7% along its normal", "values": {"electron_barrier_eV": 0.52, "hole_barrier_eV": 1.63, "work_of_separation_J_per_m2": 2.1, "shortest_distance_across_A": 2.29, "interface_dipole_eV": 0.25}, "standard_errors": {}, "definitions": {"electron_barrier_eV": "The substrate's conduction edge less the Fermi level.", "hole_barrier_eV": "The Fermi level less the substrate's valence edge.", "work_of_separation_J_per_m2": "The energy to part the interface into two relaxed slabs, with the film still strained.", "shortest_distance_across_A": "The shortest distance between an atom of the substrate and one of the film.", "interface_dipole_eV": "How far joining raises the film's levels against the substrate's, from where a common vacuum level puts them."}, "search": ["the learned potential PET-MAD, with D3's dispersion, relaxed 32 placings, and has a work of separation of 1.95 J/m² for this one", "InSbS₃ ends, before relaxing and in one cell of its face, in S, Sb at 0.8 Å, S at 1.2 Å, In at 2.2 Å"], "other_endings": [], "bonding": "shortest distance across 2.29 Å (Ir–S, the film's atom first); contacts within 1.17 times their covalent radii and 0.7 Å of both atoms' shortest: Ir–S 9.8 per nm² at 2.29–2.42 Å, Ir–Sb 5.6 per nm² at 2.51–2.66 Å", "structure": {"cell_A": [[3.827, 0.0, 0.0], [0.0, 18.63, 0.0], [0.0, 0.0, 44.8]], "symbols": "S Sb S In S S In S Sb S S Sb S In S S In S Sb S S Sb S In S S In S Sb S S Sb S In S S In S Sb S S Sb S In S S In S Sb S S Sb S In S S In S Sb S Ir Ir Ir Ir Ir Ir Ir Ir Ir Ir Ir Ir Ir Ir Ir Ir Ir Ir Ir Ir Ir Ir Ir Ir Ir Ir Ir Ir Ir Ir Ir Ir Ir Ir Ir Ir Ir Ir Ir Ir Ir Ir Ir Ir Ir Ir Ir Ir Ir Ir Ir Ir Ir Ir Ir Ir Ir Ir Ir Ir Ir Ir Ir", "substrate_atoms": 60, "positions_from_the_learned_potential_A": [[2.87, 7.65, 6.86], [0.96, 9.11, 7.79], [0.96, 4.52, 7.98], [2.87, 5.96, 8.87], [2.87, 1.45, 9.43], [0.96, 7.77, 9.85], [0.96, 3.29, 10.21], [2.88, 4.71, 11.14], [2.87, 0.22, 11.61], [0.96, 1.77, 12.35], [0.96, 6.43, 13.51], [2.87, 4.9, 14.29], [2.87, 0.03, 14.71], [0.96, 7.91, 15.66], [0.96, 3.18, 16.04], [2.87, 6.14, 16.49], [2.87, 1.4, 16.86], [0.96, 9.28, 17.82], [0.96, 4.42, 18.23], [2.87, 2.89, 19.02], [2.87, 7.54, 20.17], [1.01, 9.2, 20.96], [0.94, 4.43, 21.76], [2.86, 6.01, 22.16], [2.82, 1.42, 22.92], [0.94, 7.64, 23.09], [0.91, 2.85, 23.82], [2.8, 4.3, 25.25], [3.03, 17.57, 25.03], [0.88, 0.89, 25.77], [2.87, 16.96, 6.86], [0.96, 18.43, 7.79], [0.96, 13.84, 7.98], [2.87, 15.28, 8.87], [2.87, 10.77, 9.43], [0.96, 17.09, 9.85], [0.96, 12.61, 10.21], [2.88, 14.03, 11.14], [2.87, 9.54, 11.61], [0.96, 11.09, 12.35], [0.96, 15.74, 13.51], [2.87, 14.21, 14.29], [2.87, 9.35, 14.71], [0.96, 17.23, 15.66], [0.96, 12.49, 16.04], [2.87, 15.45, 16.49], [2.87, 10.71, 16.86], [0.96, 18.6, 17.82], [0.96, 13.73, 18.23], [2.87, 12.2, 19.02], [2.87, 16.86, 20.17], [0.97, 18.35, 20.96], [0.96, 13.72, 21.41], [2.89, 15.15, 22.27], [2.83, 10.59, 22.67], [1.0, 16.84, 23.02], [0.95, 12.24, 23.48], [2.85, 13.76, 24.66], [0.88, 8.4, 25.55], [0.88, 10.96, 25.71], [2.79, 11.08, 37.94], [0.88, 12.41, 36.73], [2.79, 11.08, 35.33], [0.88, 12.41, 33.94], [2.79, 11.08, 32.62], [0.88, 12.42, 31.25], [2.79, 11.1, 29.85], [0.88, 12.43, 28.46], [2.8, 11.08, 27.13], [2.79, 13.74, 37.94], [0.88, 15.07, 36.73], [2.79, 13.74, 35.33], [0.88, 15.07, 33.94], [2.79, 13.74, 32.62], [0.87, 15.07, 31.25], [2.79, 13.75, 29.81], [0.88, 15.07, 28.46], [2.8, 13.79, 27.09], [2.79, 16.4, 37.94], [0.88, 17.74, 36.73], [2.79, 16.4, 35.33], [0.88, 17.74, 33.94], [2.79, 16.4, 32.62], [0.88, 17.73, 31.26], [2.79, 16.39, 29.9], [0.88, 17.73, 28.52], [2.8, 16.38, 27.24], [2.79, 0.44, 37.94], [0.88, 1.77, 36.73], [2.79, 0.44, 35.33], [0.88, 1.77, 33.94], [2.79, 0.44, 32.62], [0.87, 1.77, 31.28], [2.79, 0.42, 29.89], [0.87, 1.77, 28.58], [2.77, 0.52, 27.15], [2.79, 3.1, 37.94], [0.88, 4.43, 36.73], [2.79, 3.1, 35.33], [0.88, 4.43, 33.94], [2.79, 3.1, 32.62], [0.87, 4.43, 31.27], [2.79, 3.1, 29.9], [0.88, 4.43, 28.52], [2.79, 3.13, 27.26], [2.79, 5.76, 37.94], [0.88, 7.09, 36.73], [2.79, 5.76, 35.33], [0.88, 7.09, 33.94], [2.79, 5.76, 32.62], [0.88, 7.09, 31.27], [2.79, 5.75, 29.87], [0.88, 7.05, 28.54], [2.79, 5.72, 27.19], [2.79, 8.42, 37.94], [0.88, 9.75, 36.73], [2.79, 8.42, 35.33], [0.88, 9.75, 33.94], [2.79, 8.42, 32.62], [0.88, 9.76, 31.26], [2.79, 8.41, 29.87], [0.88, 9.75, 28.54], [2.79, 8.37, 27.22]], "relaxed_positions_A": [[2.87, 7.65, 6.86], [0.96, 9.11, 7.79], [0.96, 4.52, 7.98], [2.87, 5.96, 8.87], [2.87, 1.45, 9.43], [0.96, 7.77, 9.85], [0.96, 3.29, 10.21], [2.88, 4.71, 11.14], [2.87, 0.22, 11.61], [0.96, 1.77, 12.35], [0.96, 6.43, 13.51], [2.87, 4.9, 14.29], [2.87, 0.03, 14.71], [0.96, 7.91, 15.66], [0.96, 3.18, 16.04], [2.87, 6.14, 16.49], [2.87, 1.4, 16.86], [0.96, 9.28, 17.82], [0.96, 4.42, 18.23], [2.87, 2.89, 19.02], [2.87, 7.54, 20.17], [1.06, 9.1, 21.18], [0.96, 4.33, 21.72], [2.88, 5.92, 22.1], [2.84, 1.42, 22.96], [0.97, 7.46, 23.12], [0.93, 2.84, 23.88], [2.83, 4.34, 25.34], [2.84, 17.6, 25.08], [0.91, 0.91, 25.84], [2.87, 16.96, 6.86], [0.96, 18.43, 7.79], [0.96, 13.84, 7.98], [2.87, 15.28, 8.87], [2.87, 10.77, 9.43], [0.96, 17.09, 9.85], [0.96, 12.61, 10.21], [2.88, 14.03, 11.14], [2.87, 9.54, 11.61], [0.96, 11.09, 12.35], [0.96, 15.74, 13.51], [2.87, 14.21, 14.29], [2.87, 9.35, 14.71], [0.96, 17.23, 15.66], [0.96, 12.49, 16.04], [2.87, 15.45, 16.49], [2.87, 10.71, 16.86], [0.96, 18.6, 17.82], [0.96, 13.73, 18.23], [2.87, 12.2, 19.02], [2.87, 16.86, 20.17], [0.96, 18.33, 21.03], [0.94, 13.68, 21.46], [2.85, 15.13, 22.3], [2.82, 10.53, 22.86], [0.94, 16.79, 23.04], [0.95, 12.24, 23.58], [2.84, 13.8, 24.76], [0.9, 8.52, 25.64], [0.9, 11.06, 25.84], [2.82, 11.12, 38.01], [0.91, 12.45, 36.8], [2.82, 11.12, 35.4], [0.9, 12.45, 34.01], [2.82, 11.12, 32.69], [0.9, 12.46, 31.31], [2.82, 11.14, 29.94], [0.9, 12.48, 28.57], [2.82, 11.12, 27.21], [2.82, 13.78, 38.01], [0.91, 15.11, 36.8], [2.82, 13.78, 35.4], [0.9, 15.11, 34.01], [2.82, 13.78, 32.69], [0.9, 15.11, 31.32], [2.82, 13.78, 29.89], [0.9, 15.11, 28.53], [2.82, 13.85, 27.18], [2.82, 16.44, 38.01], [0.91, 17.77, 36.8], [2.82, 16.44, 35.4], [0.9, 17.77, 34.01], [2.82, 16.44, 32.69], [0.9, 17.77, 31.32], [2.82, 16.44, 29.97], [0.91, 17.77, 28.61], [2.82, 16.44, 27.31], [2.82, 0.48, 38.01], [0.91, 1.81, 36.8], [2.82, 0.47, 35.4], [0.9, 1.81, 34.01], [2.82, 0.48, 32.69], [0.9, 1.81, 31.33], [2.82, 0.48, 29.96], [0.91, 1.83, 28.64], [2.82, 0.55, 27.23], [2.82, 3.14, 38.01], [0.91, 4.47, 36.8], [2.82, 3.14, 35.4], [0.9, 4.47, 34.01], [2.82, 3.14, 32.69], [0.9, 4.47, 31.34], [2.82, 3.14, 29.97], [0.9, 4.47, 28.62], [2.82, 3.18, 27.31], [2.82, 5.8, 38.01], [0.91, 7.13, 36.8], [2.82, 5.8, 35.4], [0.9, 7.13, 34.01], [2.82, 5.8, 32.69], [0.9, 7.13, 31.33], [2.82, 5.79, 29.94], [0.9, 7.09, 28.6], [2.82, 5.77, 27.23], [2.82, 8.46, 38.01], [0.91, 9.79, 36.8], [2.82, 8.46, 35.4], [0.9, 9.79, 34.01], [2.82, 8.46, 32.69], [0.9, 9.79, 31.33], [2.82, 8.45, 29.95], [0.9, 9.8, 28.64], [2.81, 8.43, 27.33]], "largest_force_eV_per_A": 0.059}, "notes_on_the_results": {"warnings": ["The joined cell has rearranged, moving an atom of Sb in InSbS₃ by 2.2 Å, and another search could end elsewhere."]}, "run_times": ["structure search with the learned potential PET-MAD and D3 (123 atoms): 230 s on 16 vCPUs (AMD EPYC).", "r²SCAN+rVV10 potentials and edges of a bulk crystal in our DFT code (20 atoms): 7 s on 16 vCPUs (Intel Xeon).", "HSE06 band edges of a bulk crystal in our DFT code (20 atoms): 15 s on 16 vCPUs (AMD EPYC).", "r²SCAN+rVV10 relaxation of a slab in our DFT code, 3 runs (60 to 123 atoms): 107 to 1,102 s each on 16 vCPUs (Intel Xeon).", "r²SCAN+rVV10 single point of a slab in our DFT code, 3 runs (60 to 123 atoms): 72 to 361 s each on 16 vCPUs (Intel Xeon)."]}